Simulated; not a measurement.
{"formula": "NaYAt4", "space_group": "P2/m", "property": "Bader charges", "method": {"name": "r²SCAN+rVV10, with Bader's analysis of the density", "program": "our DFT code", "known_error": "In our tests on over 100 crystals, our DFT code's and VASP's mean charges of an element differed by 0.01 e in the median, and by about 0.3 e at most, in perchlorates, where our DFT code's match a calculation with all the electrons."}, "notes": ["A Bader charge is not an oxidation state: in a salt it's usually smaller, and in an alloy it also counts how the atoms share the space.", "Our own script averages the atoms' charges, and gives any maximum of the density on a bond between two like atoms of a non-metal or metalloid to those atoms.", "The values leave out spin–orbit coupling.", "The remaining notes are on the crystal's structure and ground state.", "Nearly all the compounds of At from which the hull is built are copies of like elements' compounds, so a missing competing phase is likelier than usual.", "Spin–orbit coupling, left out unless a result names it, is strong in At. In our r²SCAN tests it raised four astatides' formation energies by 0.2 eV per At atom, lowered KAtF₄'s by as much, and narrowed the astatides' gaps by up to 0.9 eV.", "The gap in r²SCAN+rVV10 is typically 20 to 30% too narrow, by our tests.", "With spin–orbit coupling a gap in r²SCAN+rVV10 is usually too narrow, so it needn't be nearer the real one than the gap without."], "values": {"mean_charges_e": {"Na": 0.85, "Y": 1.91, "At": -0.69}, "mean_basin_volumes_Å3": {"Na": 10.1, "Y": 16.8, "At": 55.7}}, "structure": {"cell": {"a": 7.13, "b": 4.475, "c": 7.857, "beta": 89.79}, "sites": [["Na", "1a", 0, 0, 0], ["Y", "1f", 0, 0.5, 0.5], ["At", "2m", 0.2601, 0, 0.6582], ["At", "2n", 0.258, 0.5, 0.1827]], "relaxed_in": "r²SCAN+rVV10", "starting_structure": "a guess, made by putting other elements into another crystal's structure, with its cell estimated from like compounds, by learned potentials and a fit to DFT's volumes"}, "ground_state": {"method": "r²SCAN+rVV10", "program": "our DFT code", "energy_above_hull_meV_per_atom": 12, "magnetic_order": "none"}, "run_times": {"this_property": ["Our DFT code, r²SCAN+rVV10 single point with Bader charges (6 atoms, 168 k-points): 48 s on 4 vCPUs (Intel Xeon)."]}}